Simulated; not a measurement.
{"series": "Reactions with Zn(C2H5)2 in the gas: exchange of ligands, by its Zn–C2H5, at a precursor's Cl", "what_changes": "the precursor, which may be a fragment of one or the product of its earlier exchanges, and may never have been made", "about": "These values are gathered from the members' own records, and the series may have further members that aren't given here. A pair of members is compared in the methods that have both. The methods disagree on it if two put it in opposite orders, each by more than any stated margin, and it's otherwise too close to tell if one is within that margin. Signs are counted likewise. A percentage is null where the mean size is within the margin. Agreement between methods doesn't show that they're right.", "quantities": [{"quantity": "the reaction's enthalpy at 298 K, in kJ/mol", "methods_and_checks": ["Single points in def2-TZVPD in PySCF, on ωB97X-D3(BJ) structures (or in a few cases ωB97X-V's) that the learned potential OrbMol-v2 proposed, with harmonic thermal terms. Each is one reaction of free molecules in the gas, which was listed by rule, and the pair may react faster in another way. Against measurements on small molecules, ωB97M-V missed three of our five marks. Its reaction enthalpies are off by 7 kJ/mol on average (8%) in 27 cases with no transition metal, which passed, and by 20 (24%) in 14 with one, which missed. Its 16 rates of abstraction are off threefold on average, which passed. Its 12 other rates are off twentyfold, and their changes between like cases by 106%, which missed. The worst are its only two of transition metals: Ti(NMe2)4 with NH3 is ten million times too slow, for no known reason, and Fe(CO)4 with H2, which changes spin, 20,000 times too fast. Its 20 activation energies are off by 7 kJ/mol (42%), which missed. In that order CCSD(T), which lacks that Ti case, is off by 6%, 16%, elevenfold, eightfold and 21%. Four more cases have no calculated rate. Nearly all the rates are of silanes and germanes, and none is of Mo, W, Ru, Rh or Ir, nor of an exchange between centres, a silylation, an addition to an oxo or a transfer of O."], "members": [{"member": "Al(C2H5)2Cl + Zn(C2H5)2 → Al(C2H5)3 + Zn(C2H5)Cl", "note": "Its own record has doubts.", "ωB97M-V": 12.5, "PW6B95-D3(BJ)": 12.2, "PBE0-D3(BJ)": 11.7, "r²SCAN-D4": 14.7}, {"member": "Al(C2H5)Cl2 + Zn(C2H5)2 → Al(C2H5)2Cl + Zn(C2H5)Cl", "ωB97M-V": -5.9, "PW6B95-D3(BJ)": -6.8, "PBE0-D3(BJ)": -6.6, "r²SCAN-D4": -2.8}, {"member": "Al(CH3)2Cl + Zn(C2H5)2 → Al(C2H5)(CH3)2 + Zn(C2H5)Cl", "ωB97M-V": 11.2, "PW6B95-D3(BJ)": 10.4, "PBE0-D3(BJ)": 10.4, "r²SCAN-D4": 13.6}, {"member": "AlCl3 + Zn(C2H5)2 → Al(C2H5)Cl2 + Zn(C2H5)Cl", "ωB97M-V": -26.6, "PW6B95-D3(BJ)": -27.8, "PBE0-D3(BJ)": -28.1, "r²SCAN-D4": -23.3}, {"member": "BCl(CH2CH3)2 + Zn(C2H5)2 → B(CH2CH3)3 + Zn(C2H5)Cl", "note": "Its own record has doubts.", "ωB97M-V": -73.7, "PW6B95-D3(BJ)": -73.3, "PBE0-D3(BJ)": -72.3, "r²SCAN-D4": -71.6}, {"member": "BCl2CH2CH3 + Zn(C2H5)2 → BCl(CH2CH3)2 + Zn(C2H5)Cl", "ωB97M-V": -94.8, "PW6B95-D3(BJ)": -94.2, "PBE0-D3(BJ)": -93.5, "r²SCAN-D4": -92.3}, {"member": "BCl3 + Zn(C2H5)2 → BCl2CH2CH3 + Zn(C2H5)Cl", "ωB97M-V": -114.2, "PW6B95-D3(BJ)": -113.3, "PBE0-D3(BJ)": -113.1, "r²SCAN-D4": -111.6}, {"member": "Co(tmeda)Cl2 + Zn(C2H5)2 → Co(tmeda)(C2H5)Cl + Zn(C2H5)Cl (tmeda is tetramethylethylenediamine, C6H16N2) (Co(tmeda)Cl2 as a quartet) (Co(tmeda)(C2H5)Cl as a quartet)", "ωB97M-V": 38.7, "PW6B95-D3(BJ)": 39.0, "PBE0-D3(BJ)": 38.0, "r²SCAN-D4": 31.6}, {"member": "CoCl2 + Zn(C2H5)2 → Co(C2H5)Cl + Zn(C2H5)Cl (CoCl2 as a quartet) (Co(C2H5)Cl as a quartet)", "note": "Its own record has doubts.", "ωB97M-V": 6.3, "PW6B95-D3(BJ)": 0.9, "PBE0-D3(BJ)": -2.7, "r²SCAN-D4": 1.5}, {"member": "CrO2Cl2 + Zn(C2H5)2 → CrO2(C2H5)Cl + Zn(C2H5)Cl", "note": "Its own record has doubts.", "ωB97M-V": -109.3, "PW6B95-D3(BJ)": -102.3, "PBE0-D3(BJ)": -99.7, "r²SCAN-D4": -87.6}, {"member": "CuCl + Zn(C2H5)2 → Cu(C2H5) + Zn(C2H5)Cl", "ωB97M-V": -15.1, "PW6B95-D3(BJ)": -24.8, "PBE0-D3(BJ)": -23.8, "r²SCAN-D4": -38.6}, {"member": "GeCl3CH2CH3 + Zn(C2H5)2 → GeCl2(CH2CH3)2 + Zn(C2H5)Cl", "ωB97M-V": -102.2, "PW6B95-D3(BJ)": -101.2, "PBE0-D3(BJ)": -101.3, "r²SCAN-D4": -99.1}, {"member": "GeCl4 + Zn(C2H5)2 → GeCl3CH2CH3 + Zn(C2H5)Cl", "ωB97M-V": -125.0, "PW6B95-D3(BJ)": -124.9, "PBE0-D3(BJ)": -125.4, "r²SCAN-D4": -123.7}, {"member": "Hf(C2H5)Cl3 + Zn(C2H5)2 → Hf(C2H5)2Cl2 + Zn(C2H5)Cl", "note": "Its own record has doubts.", "ωB97M-V": 34.7, "PW6B95-D3(BJ)": 34.0, "PBE0-D3(BJ)": 34.4, "r²SCAN-D4": 37.7}, {"member": "HfCl4 + Zn(C2H5)2 → Hf(C2H5)Cl3 + Zn(C2H5)Cl", "note": "Its own record has doubts.", "ωB97M-V": 19.1, "PW6B95-D3(BJ)": 19.5, "PBE0-D3(BJ)": 18.5, "r²SCAN-D4": 21.9}, {"member": "In(C2H5)2Cl + Zn(C2H5)2 → In(C2H5)3 + Zn(C2H5)Cl", "ωB97M-V": 4.1, "PW6B95-D3(BJ)": 7.4, "PBE0-D3(BJ)": 5.9, "r²SCAN-D4": 10.0}, {"member": "In(C2H5)Cl2 + Zn(C2H5)2 → In(C2H5)2Cl + Zn(C2H5)Cl", "ωB97M-V": -35.7, "PW6B95-D3(BJ)": -35.5, "PBE0-D3(BJ)": -35.1, "r²SCAN-D4": -33.4}, {"member": "InCl3 + Zn(C2H5)2 → In(C2H5)Cl2 + Zn(C2H5)Cl", "ωB97M-V": -66.4, "PW6B95-D3(BJ)": -68.0, "PBE0-D3(BJ)": -68.2, "r²SCAN-D4": -67.3}, {"member": "IrCl(CO)3 + Zn(C2H5)2 → Ir(C2H5)(CO)3 + Zn(C2H5)Cl", "note": "Its own record has doubts.", "ωB97M-V": -45.3, "PW6B95-D3(BJ)": -47.3, "PBE0-D3(BJ)": -49.7, "r²SCAN-D4": -51.5}, {"member": "IrCl3 + Zn(C2H5)2 → Ir(C2H5)Cl2 + Zn(C2H5)Cl (IrCl3 as a triplet) (Ir(C2H5)Cl2 as a triplet)", "note": "Its own record has doubts.", "ωB97M-V": -179.3, "PW6B95-D3(BJ)": -174.3, "PBE0-D3(BJ)": -175.3, "r²SCAN-D4": -173.9}, {"member": "Mo((CH3)3CN)2Cl2 + Zn(C2H5)2 → Mo((CH3)3CN)2(C2H5)Cl + Zn(C2H5)Cl", "ωB97M-V": -39.6, "PW6B95-D3(BJ)": -35.8, "PBE0-D3(BJ)": -36.6, "r²SCAN-D4": -32.9}, {"member": "Mo(C2H5)Cl3 + Zn(C2H5)2 → Mo(C2H5)2Cl2 + Zn(C2H5)Cl (Mo(C2H5)Cl3 as a triplet) (Mo(C2H5)2Cl2 as a triplet)", "note": "Its own record has doubts.", "ωB97M-V": -45.8, "PW6B95-D3(BJ)": -45.4, "PBE0-D3(BJ)": -43.7, "r²SCAN-D4": -38.2}, {"member": "MoCl4 + Zn(C2H5)2 → Mo(C2H5)Cl3 + Zn(C2H5)Cl (MoCl4 as a triplet) (Mo(C2H5)Cl3 as a triplet)", "note": "Its own record has doubts.", "ωB97M-V": -70.0, "PW6B95-D3(BJ)": -65.4, "PBE0-D3(BJ)": -67.9, "r²SCAN-D4": -63.2}, {"member": "MoCl5 + Zn(C2H5)2 → Mo(C2H5)Cl4 + Zn(C2H5)Cl", "note": "Its own record has doubts.", "ωB97M-V": -111.1, "PW6B95-D3(BJ)": -104.0, "PBE0-D3(BJ)": -101.7, "r²SCAN-D4": -90.9}, {"member": "MoCp2Cl2 + Zn(C2H5)2 → Mo(C2H5)Cp2Cl + Zn(C2H5)Cl (Cp is cyclopentadienyl, C5H5)", "note": "Its own record has doubts.", "ωB97M-V": -55.3, "PW6B95-D3(BJ)": -56.7, "PBE0-D3(BJ)": -56.0, "r²SCAN-D4": -55.5}, {"member": "MoO2(C2H5)Cl + Zn(C2H5)2 → MoO2(C2H5)2 + Zn(C2H5)Cl", "ωB97M-V": -28.4, "PW6B95-D3(BJ)": -28.0, "PBE0-D3(BJ)": -28.1, "r²SCAN-D4": -23.8}, {"member": "MoO2Cl2 + Zn(C2H5)2 → MoO2(C2H5)Cl + Zn(C2H5)Cl", "ωB97M-V": -57.4, "PW6B95-D3(BJ)": -54.5, "PBE0-D3(BJ)": -54.7, "r²SCAN-D4": -48.3}, {"member": "MoOCl3 + Zn(C2H5)2 → MoO(C2H5)Cl2 + Zn(C2H5)Cl", "note": "Its own record has doubts.", "ωB97M-V": -88.0, "PW6B95-D3(BJ)": -84.2, "PBE0-D3(BJ)": -85.5, "r²SCAN-D4": -79.7}, {"member": "MoOCl4 + Zn(C2H5)2 → MoO(C2H5)Cl3 + Zn(C2H5)Cl", "note": "Its own record has doubts.", "ωB97M-V": -101.6, "PW6B95-D3(BJ)": -92.8, "PBE0-D3(BJ)": -91.6, "r²SCAN-D4": -80.7}, {"member": "Nb(CH3)3Cl2 + Zn(C2H5)2 → Nb(C2H5)(CH3)3Cl + Zn(C2H5)Cl", "note": "Its own record has doubts.", "ωB97M-V": 11.7, "PW6B95-D3(BJ)": 14.8, "PBE0-D3(BJ)": 14.0, "r²SCAN-D4": 19.6}, {"member": "NbCl5 + Zn(C2H5)2 → Nb(C2H5)Cl4 + Zn(C2H5)Cl", "ωB97M-V": -65.1, "PW6B95-D3(BJ)": -58.8, "PBE0-D3(BJ)": -58.0, "r²SCAN-D4": -50.3}, {"member": "Ni(C2H5)Cl + Zn(C2H5)2 → Ni(C2H5)2 + Zn(C2H5)Cl", "note": "Its own record has doubts.", "ωB97M-V": -37.2, "PW6B95-D3(BJ)": -39.2, "PBE0-D3(BJ)": -39.3, "r²SCAN-D4": -51.8}, {"member": "Ni(tmeda)Cl2 + Zn(C2H5)2 → Ni(tmeda)(C2H5)Cl + Zn(C2H5)Cl (tmeda is tetramethylethylenediamine, C6H16N2) (Ni(tmeda)Cl2 as a triplet) (Ni(tmeda)(C2H5)Cl as a triplet)", "note": "Its own record has doubts.", "ωB97M-V": 34.6, "PW6B95-D3(BJ)": 33.8, "PBE0-D3(BJ)": 34.4, "r²SCAN-D4": 31.3}, {"member": "NiCl2 + Zn(C2H5)2 → Ni(C2H5)Cl + Zn(C2H5)Cl (NiCl2 as a triplet)", "note": "Its own record has doubts.", "ωB97M-V": -14.9, "PW6B95-D3(BJ)": -20.9, "PBE0-D3(BJ)": -13.2, "r²SCAN-D4": -37.9}, {"member": "PtCl2(CO)2 + Zn(C2H5)2 → Pt(C2H5)Cl(CO)2 + Zn(C2H5)Cl", "note": "Its own record has doubts.", "ωB97M-V": -111.7, "PW6B95-D3(BJ)": -110.0, "PBE0-D3(BJ)": -108.9, "r²SCAN-D4": -107.3}, {"member": "ReCl5 + Zn(C2H5)2 → Re(C2H5)Cl4 + Zn(C2H5)Cl (ReCl5 as a triplet) (Re(C2H5)Cl4 as a triplet)", "note": "Its own record has doubts.", "ωB97M-V": -124.3, "PW6B95-D3(BJ)": -117.8, "PBE0-D3(BJ)": -117.3, "r²SCAN-D4": -109.8}, {"member": "Rh(C2H5)2Cl + Zn(C2H5)2 → Rh(C2H5)3 + Zn(C2H5)Cl", "note": "Its own record has doubts.", "ωB97M-V": -50.6, "PW6B95-D3(BJ)": -53.4, "PBE0-D3(BJ)": -55.5, "r²SCAN-D4": -57.1}, {"member": "Rh(C2H5)Cl2 + Zn(C2H5)2 → Rh(C2H5)2Cl + Zn(C2H5)Cl", "note": "Its own record has doubts.", "ωB97M-V": -137.7, "PW6B95-D3(BJ)": -138.6, "PBE0-D3(BJ)": -140.6, "r²SCAN-D4": -142.8}, {"member": "RhCl(CO)2 + Zn(C2H5)2 → Rh(C2H5)(CO)2 + Zn(C2H5)Cl", "note": "Its own record has doubts.", "ωB97M-V": -90.3, "PW6B95-D3(BJ)": -91.8, "PBE0-D3(BJ)": -90.2, "r²SCAN-D4": -91.4}, {"member": "RhCl(PF3)2 + Zn(C2H5)2 → Rh(C2H5)(PF3)2 + Zn(C2H5)Cl", "note": "Its own record has doubts.", "ωB97M-V": -98.0, "PW6B95-D3(BJ)": -98.8, "PBE0-D3(BJ)": -97.8, "r²SCAN-D4": -94.5}, {"member": "RhCl3 + Zn(C2H5)2 → Rh(C2H5)Cl2 + Zn(C2H5)Cl", "note": "Its own record has doubts.", "ωB97M-V": -191.5, "PW6B95-D3(BJ)": -190.0, "PBE0-D3(BJ)": -189.1, "r²SCAN-D4": -185.1}, {"member": "Ru(C2H5)Cl3 + Zn(C2H5)2 → Ru(C2H5)2Cl2 + Zn(C2H5)Cl (Ru(C2H5)2Cl2 as a triplet)", "note": "Its own record has doubts.", "ωB97M-V": -136.2, "PW6B95-D3(BJ)": -133.4, "PBE0-D3(BJ)": -141.4, "r²SCAN-D4": -139.7}, {"member": "RuCl2(CO)3 + Zn(C2H5)2 → Ru(C2H5)Cl(CO)3 + Zn(C2H5)Cl", "ωB97M-V": -116.0, "PW6B95-D3(BJ)": -110.3, "PBE0-D3(BJ)": -107.3, "r²SCAN-D4": -104.9}, {"member": "RuCl4 + Zn(C2H5)2 → Ru(C2H5)Cl3 + Zn(C2H5)Cl", "note": "Its own record has doubts.", "ωB97M-V": -152.4, "PW6B95-D3(BJ)": -146.6, "PBE0-D3(BJ)": -148.1, "r²SCAN-D4": -140.8}, {"member": "Sc(C2H5)2Cl + Zn(C2H5)2 → Sc(C2H5)3 + Zn(C2H5)Cl", "ωB97M-V": 77.8, "PW6B95-D3(BJ)": 75.9, "PBE0-D3(BJ)": 77.5, "r²SCAN-D4": 77.7}, {"member": "Sc(C2H5)Cl2 + Zn(C2H5)2 → Sc(C2H5)2Cl + Zn(C2H5)Cl", "ωB97M-V": 60.7, "PW6B95-D3(BJ)": 60.2, "PBE0-D3(BJ)": 60.8, "r²SCAN-D4": 61.0}, {"member": "ScCl3 + Zn(C2H5)2 → Sc(C2H5)Cl2 + Zn(C2H5)Cl", "ωB97M-V": 32.3, "PW6B95-D3(BJ)": 32.6, "PBE0-D3(BJ)": 32.7, "r²SCAN-D4": 33.8}, {"member": "ScCp2Cl + Zn(C2H5)2 → Sc(C2H5)Cp2 + Zn(C2H5)Cl (Cp is cyclopentadienyl, C5H5)", "ωB97M-V": 57.4, "PW6B95-D3(BJ)": 55.5, "PBE0-D3(BJ)": 59.1, "r²SCAN-D4": 56.2}, {"member": "SiCl(CH3)3 + Zn(C2H5)2 → Si(CH2CH3)(CH3)3 + Zn(C2H5)Cl", "ωB97M-V": -54.7, "PW6B95-D3(BJ)": -55.2, "PBE0-D3(BJ)": -55.4, "r²SCAN-D4": -53.3}, {"member": "SiCl2(CH2CH3)2 + Zn(C2H5)2 → SiCl(CH2CH3)3 + Zn(C2H5)Cl", "ωB97M-V": -68.0, "PW6B95-D3(BJ)": -68.0, "PBE0-D3(BJ)": -68.3, "r²SCAN-D4": -66.0}, {"member": "SiCl3CH2CH3 + Zn(C2H5)2 → SiCl2(CH2CH3)2 + Zn(C2H5)Cl", "ωB97M-V": -86.0, "PW6B95-D3(BJ)": -86.1, "PBE0-D3(BJ)": -86.7, "r²SCAN-D4": -83.9}, {"member": "SiCl4 + Zn(C2H5)2 → SiCl3CH2CH3 + Zn(C2H5)Cl", "ωB97M-V": -103.1, "PW6B95-D3(BJ)": -103.4, "PBE0-D3(BJ)": -104.5, "r²SCAN-D4": -101.5}, {"member": "SiH2Cl2 + Zn(C2H5)2 → SiH2ClCH2CH3 + Zn(C2H5)Cl", "ωB97M-V": -83.2, "PW6B95-D3(BJ)": -83.7, "PBE0-D3(BJ)": -84.4, "r²SCAN-D4": -82.0}, {"member": "SiH2ClCH2CH3 + Zn(C2H5)2 → SiH2(CH2CH3)2 + Zn(C2H5)Cl", "ωB97M-V": -68.1, "PW6B95-D3(BJ)": -68.8, "PBE0-D3(BJ)": -68.8, "r²SCAN-D4": -67.2}, {"member": "SiHCl(CH2CH3)2 + Zn(C2H5)2 → SiH(CH2CH3)3 + Zn(C2H5)Cl", "ωB97M-V": -59.6, "PW6B95-D3(BJ)": -60.0, "PBE0-D3(BJ)": -60.0, "r²SCAN-D4": -58.3}, {"member": "SiHCl2CH2CH3 + Zn(C2H5)2 → SiHCl(CH2CH3)2 + Zn(C2H5)Cl", "ωB97M-V": -74.7, "PW6B95-D3(BJ)": -75.0, "PBE0-D3(BJ)": -75.5, "r²SCAN-D4": -73.2}, {"member": "SiHCl3 + Zn(C2H5)2 → SiHCl2CH2CH3 + Zn(C2H5)Cl", "ωB97M-V": -91.7, "PW6B95-D3(BJ)": -92.1, "PBE0-D3(BJ)": -92.9, "r²SCAN-D4": -89.9}, {"member": "Sn(C2H5)Cl + Zn(C2H5)2 → Sn(C2H5)2 + Zn(C2H5)Cl", "ωB97M-V": -2.8, "PW6B95-D3(BJ)": 0.6, "PBE0-D3(BJ)": -2.0, "r²SCAN-D4": 0.8}, {"member": "Sn(C2H5)Cl3 + Zn(C2H5)2 → Sn(C2H5)2Cl2 + Zn(C2H5)Cl", "ωB97M-V": -81.4, "PW6B95-D3(BJ)": -80.3, "PBE0-D3(BJ)": -80.5, "r²SCAN-D4": -77.5}, {"member": "SnCl2 + Zn(C2H5)2 → Sn(C2H5)Cl + Zn(C2H5)Cl", "ωB97M-V": -9.4, "PW6B95-D3(BJ)": -6.2, "PBE0-D3(BJ)": -8.1, "r²SCAN-D4": -3.4}, {"member": "SnCl4 + Zn(C2H5)2 → Sn(C2H5)Cl3 + Zn(C2H5)Cl", "ωB97M-V": -105.7, "PW6B95-D3(BJ)": -106.3, "PBE0-D3(BJ)": -107.1, "r²SCAN-D4": -104.9}, {"member": "Ta(C2H5)(CH3)3Cl + Zn(C2H5)2 → Ta(C2H5)2(CH3)3 + Zn(C2H5)Cl", "ωB97M-V": 23.3, "PW6B95-D3(BJ)": 18.4, "PBE0-D3(BJ)": 23.6, "r²SCAN-D4": 26.6}, {"member": "Ta(CH3)3Cl2 + Zn(C2H5)2 → Ta(C2H5)(CH3)3Cl + Zn(C2H5)Cl", "ωB97M-V": 22.1, "PW6B95-D3(BJ)": 26.5, "PBE0-D3(BJ)": 26.4, "r²SCAN-D4": 29.9}, {"member": "TaCl5 + Zn(C2H5)2 → Ta(C2H5)Cl4 + Zn(C2H5)Cl", "ωB97M-V": -47.0, "PW6B95-D3(BJ)": -43.0, "PBE0-D3(BJ)": -43.2, "r²SCAN-D4": -38.3}, {"member": "Ti(C2H5)Cl3 + Zn(C2H5)2 → Ti(C2H5)2Cl2 + Zn(C2H5)Cl", "note": "Its own record has doubts.", "ωB97M-V": 4.5, "PW6B95-D3(BJ)": 8.2, "PBE0-D3(BJ)": 8.1, "r²SCAN-D4": 13.8}, {"member": "Ti(CH3)Cl3 + Zn(C2H5)2 → Ti(C2H5)(CH3)Cl2 + Zn(C2H5)Cl", "note": "Its own record has doubts.", "ωB97M-V": -0.2, "PW6B95-D3(BJ)": 3.5, "PBE0-D3(BJ)": 3.8, "r²SCAN-D4": 9.9}, {"member": "Ti(N(CH3)2)2Cl2 + Zn(C2H5)2 → Ti(N(CH3)2)2(C2H5)Cl + Zn(C2H5)Cl", "ωB97M-V": 22.3, "PW6B95-D3(BJ)": 25.6, "PBE0-D3(BJ)": 26.4, "r²SCAN-D4": 32.4}, {"member": "TiCl4 + Zn(C2H5)2 → Ti(C2H5)Cl3 + Zn(C2H5)Cl", "ωB97M-V": -28.4, "PW6B95-D3(BJ)": -21.8, "PBE0-D3(BJ)": -20.7, "r²SCAN-D4": -11.7}, {"member": "TiCpCl3 + Zn(C2H5)2 → Ti(C2H5)CpCl2 + Zn(C2H5)Cl (Cp is cyclopentadienyl, C5H5)", "ωB97M-V": -17.7, "PW6B95-D3(BJ)": -11.8, "PBE0-D3(BJ)": -9.8, "r²SCAN-D4": -3.9}, {"member": "VCl4 + Zn(C2H5)2 → V(C2H5)Cl3 + Zn(C2H5)Cl", "ωB97M-V": -66.8, "PW6B95-D3(BJ)": -59.1, "PBE0-D3(BJ)": -56.1, "r²SCAN-D4": -45.5}, {"member": "VOCl3 + Zn(C2H5)2 → VO(C2H5)Cl2 + Zn(C2H5)Cl", "ωB97M-V": -68.1, "PW6B95-D3(BJ)": -60.8, "PBE0-D3(BJ)": -58.8, "r²SCAN-D4": -49.0}, {"member": "WCl5 + Zn(C2H5)2 → W(C2H5)Cl4 + Zn(C2H5)Cl", "note": "Its own record has doubts.", "ωB97M-V": -89.1, "PW6B95-D3(BJ)": -83.9, "PBE0-D3(BJ)": -84.2, "r²SCAN-D4": -79.6}, {"member": "WCl6 + Zn(C2H5)2 → W(C2H5)Cl5 + Zn(C2H5)Cl", "ωB97M-V": -77.6, "PW6B95-D3(BJ)": -65.4, "PBE0-D3(BJ)": -63.9, "r²SCAN-D4": -52.0}, {"member": "WO2(C2H5)Cl + Zn(C2H5)2 → WO2(C2H5)2 + Zn(C2H5)Cl", "note": "Its own record has doubts.", "ωB97M-V": -28.7, "PW6B95-D3(BJ)": -27.8, "PBE0-D3(BJ)": -28.0, "r²SCAN-D4": -23.8}, {"member": "WO2Cl2 + Zn(C2H5)2 → WO2(C2H5)Cl + Zn(C2H5)Cl", "note": "Its own record has doubts.", "ωB97M-V": -56.1, "PW6B95-D3(BJ)": -53.8, "PBE0-D3(BJ)": -54.6, "r²SCAN-D4": -48.9}, {"member": "WOCl4 + Zn(C2H5)2 → WO(C2H5)Cl3 + Zn(C2H5)Cl", "note": "Its own record has doubts.", "ωB97M-V": -79.8, "PW6B95-D3(BJ)": -73.5, "PBE0-D3(BJ)": -73.6, "r²SCAN-D4": -66.3}, {"member": "YCl3 + Zn(C2H5)2 → Y(C2H5)Cl2 + Zn(C2H5)Cl", "ωB97M-V": 60.9, "PW6B95-D3(BJ)": 58.6, "PBE0-D3(BJ)": 59.2, "r²SCAN-D4": 59.9}, {"member": "ZnCl2 + Zn(C2H5)2 → Zn(C2H5)Cl + Zn(C2H5)Cl", "note": "Its own record has doubts.", "ωB97M-V": -36.8, "PW6B95-D3(BJ)": -38.8, "PBE0-D3(BJ)": -38.2, "r²SCAN-D4": -39.5}, {"member": "Zr(C2H5)Cl3 + Zn(C2H5)2 → Zr(C2H5)2Cl2 + Zn(C2H5)Cl", "ωB97M-V": 32.4, "PW6B95-D3(BJ)": 32.0, "PBE0-D3(BJ)": 33.4, "r²SCAN-D4": 37.1}, {"member": "ZrCl4 + Zn(C2H5)2 → Zr(C2H5)Cl3 + Zn(C2H5)Cl", "note": "Its own record has doubts.", "ωB97M-V": 16.1, "PW6B95-D3(BJ)": 17.0, "PBE0-D3(BJ)": 17.9, "r²SCAN-D4": 21.5}], "agreement": {"margin": 4.0, "all methods": {"on_each_member's_sign": {"agree": 74, "disagree": 0, "too_close_to_tell": 6}, "on_each_pair's_order": {"agree": 2906, "disagree": 50, "too_close_to_tell": 204}}, "PW6B95-D3(BJ) against ωB97M-V": {"on_each_member's_sign": {"agree": 77, "disagree": 0, "too_close_to_tell": 3}, "on_each_pair's_order": {"agree": 3000, "disagree": 0, "too_close_to_tell": 160}, "mean_difference": 1.38, "mean_absolute_difference_as_percent_of_the_mean_size": 4.5, "mean_absolute_difference_in_changes_between_members_as_percent_of_their_mean_size": 5.9}, "PBE0-D3(BJ) against ωB97M-V": {"on_each_member's_sign": {"agree": 77, "disagree": 0, "too_close_to_tell": 3}, "on_each_pair's_order": {"agree": 2990, "disagree": 6, "too_close_to_tell": 164}, "mean_difference": 1.53, "mean_absolute_difference_as_percent_of_the_mean_size": 4.8, "mean_absolute_difference_in_changes_between_members_as_percent_of_their_mean_size": 6.5}, "r²SCAN-D4 against ωB97M-V": {"on_each_member's_sign": {"agree": 74, "disagree": 0, "too_close_to_tell": 6}, "on_each_pair's_order": {"agree": 2914, "disagree": 49, "too_close_to_tell": 197}, "mean_difference": 4.23, "mean_absolute_difference_as_percent_of_the_mean_size": 11.0, "mean_absolute_difference_in_changes_between_members_as_percent_of_their_mean_size": 13.2}}}, {"quantity": "the enthalpy of the fastest path's highest saddle over the free reactants at 298 K, in kJ/mol", "methods_and_checks": ["Single points in def2-TZVPD in PySCF, on ωB97X-D3(BJ) structures (or in a few cases ωB97X-V's) that the learned potential OrbMol-v2 proposed, with harmonic thermal terms. Each is one reaction of free molecules in the gas, which was listed by rule, and the pair may react faster in another way. Against measurements on small molecules, ωB97M-V missed three of our five marks. Its reaction enthalpies are off by 7 kJ/mol on average (8%) in 27 cases with no transition metal, which passed, and by 20 (24%) in 14 with one, which missed. Its 16 rates of abstraction are off threefold on average, which passed. Its 12 other rates are off twentyfold, and their changes between like cases by 106%, which missed. The worst are its only two of transition metals: Ti(NMe2)4 with NH3 is ten million times too slow, for no known reason, and Fe(CO)4 with H2, which changes spin, 20,000 times too fast. Its 20 activation energies are off by 7 kJ/mol (42%), which missed. In that order CCSD(T), which lacks that Ti case, is off by 6%, 16%, elevenfold, eightfold and 21%. Four more cases have no calculated rate. Nearly all the rates are of silanes and germanes, and none is of Mo, W, Ru, Rh or Ir, nor of an exchange between centres, a silylation, an addition to an oxo or a transfer of O."], "members": [{"member": "BCl(CH2CH3)2 + Zn(C2H5)2 → B(CH2CH3)3 + Zn(C2H5)Cl", "note": "Its own record has doubts.", "ωB97M-V": 2.3, "PW6B95-D3(BJ)": 1.8, "PBE0-D3(BJ)": 0.8, "r²SCAN-D4": -1.7}, {"member": "BCl2CH2CH3 + Zn(C2H5)2 → BCl(CH2CH3)2 + Zn(C2H5)Cl", "ωB97M-V": 6.0, "PW6B95-D3(BJ)": 3.8, "PBE0-D3(BJ)": 4.0, "r²SCAN-D4": 1.7}, {"member": "BCl3 + Zn(C2H5)2 → BCl2CH2CH3 + Zn(C2H5)Cl", "ωB97M-V": 13.1, "PW6B95-D3(BJ)": 10.5, "PBE0-D3(BJ)": 10.1, "r²SCAN-D4": 7.6}, {"member": "CrO2Cl2 + Zn(C2H5)2 → CrO2(C2H5)Cl + Zn(C2H5)Cl", "note": "Its own record has doubts.", "ωB97M-V": 27.5, "PW6B95-D3(BJ)": 10.2, "PBE0-D3(BJ)": 15.6, "r²SCAN-D4": 2.2}, {"member": "GeCl3CH2CH3 + Zn(C2H5)2 → GeCl2(CH2CH3)2 + Zn(C2H5)Cl", "ωB97M-V": 65.3, "PW6B95-D3(BJ)": 56.3, "PBE0-D3(BJ)": 61.1, "r²SCAN-D4": 58.0}, {"member": "GeCl4 + Zn(C2H5)2 → GeCl3CH2CH3 + Zn(C2H5)Cl", "ωB97M-V": 61.8, "PW6B95-D3(BJ)": 53.2, "PBE0-D3(BJ)": 56.0, "r²SCAN-D4": 53.1}, {"member": "Hf(C2H5)Cl3 + Zn(C2H5)2 → Hf(C2H5)2Cl2 + Zn(C2H5)Cl", "note": "Its own record has doubts.", "ωB97M-V": -5.2, "PW6B95-D3(BJ)": -10.1, "PBE0-D3(BJ)": -3.2, "r²SCAN-D4": -2.0}, {"member": "HfCl4 + Zn(C2H5)2 → Hf(C2H5)Cl3 + Zn(C2H5)Cl", "note": "Its own record has doubts.", "ωB97M-V": -24.9, "PW6B95-D3(BJ)": -31.8, "PBE0-D3(BJ)": -24.1, "r²SCAN-D4": -22.6}, {"member": "IrCl(CO)3 + Zn(C2H5)2 → Ir(C2H5)(CO)3 + Zn(C2H5)Cl", "note": "Its own record has doubts.", "ωB97M-V": -14.0, "PW6B95-D3(BJ)": -16.7, "PBE0-D3(BJ)": -17.9, "r²SCAN-D4": -26.1}, {"member": "IrCl3 + Zn(C2H5)2 → Ir(C2H5)Cl2 + Zn(C2H5)Cl (IrCl3 as a triplet) (Ir(C2H5)Cl2 as a triplet)", "note": "Its own record has doubts.", "ωB97M-V": -68.4, "PW6B95-D3(BJ)": -60.1, "PBE0-D3(BJ)": -66.2, "r²SCAN-D4": -63.0}, {"member": "Mo(C2H5)Cl3 + Zn(C2H5)2 → Mo(C2H5)2Cl2 + Zn(C2H5)Cl (Mo(C2H5)Cl3 as a triplet) (Mo(C2H5)2Cl2 as a triplet)", "note": "Its own record has doubts.", "ωB97M-V": -6.1, "PW6B95-D3(BJ)": -5.7, "PBE0-D3(BJ)": 2.8, "r²SCAN-D4": 0.4}, {"member": "MoCl4 + Zn(C2H5)2 → Mo(C2H5)Cl3 + Zn(C2H5)Cl (MoCl4 as a triplet) (Mo(C2H5)Cl3 as a triplet)", "note": "Its own record has doubts.", "ωB97M-V": -12.6, "PW6B95-D3(BJ)": -17.9, "PBE0-D3(BJ)": -13.5, "r²SCAN-D4": -11.4}, {"member": "MoCl5 + Zn(C2H5)2 → Mo(C2H5)Cl4 + Zn(C2H5)Cl", "note": "Its own record has doubts.", "ωB97M-V": -22.6, "PW6B95-D3(BJ)": -30.6, "PBE0-D3(BJ)": -24.3, "r²SCAN-D4": -26.7}, {"member": "MoO2Cl2 + Zn(C2H5)2 → MoO2(C2H5)Cl + Zn(C2H5)Cl", "ωB97M-V": 3.5, "PW6B95-D3(BJ)": -4.4, "PBE0-D3(BJ)": 0.8, "r²SCAN-D4": -3.2}, {"member": "MoOCl3 + Zn(C2H5)2 → MoO(C2H5)Cl2 + Zn(C2H5)Cl", "note": "Its own record has doubts.", "ωB97M-V": -18.3, "PW6B95-D3(BJ)": -21.9, "PBE0-D3(BJ)": -18.5, "r²SCAN-D4": -18.4}, {"member": "MoOCl4 + Zn(C2H5)2 → MoO(C2H5)Cl3 + Zn(C2H5)Cl", "note": "Its own record has doubts.", "ωB97M-V": -19.9, "PW6B95-D3(BJ)": -31.0, "PBE0-D3(BJ)": -24.9, "r²SCAN-D4": -31.2}, {"member": "PtCl2(CO)2 + Zn(C2H5)2 → Pt(C2H5)Cl(CO)2 + Zn(C2H5)Cl", "note": "Its own record has doubts.", "ωB97M-V": 20.7, "PW6B95-D3(BJ)": 16.6, "PBE0-D3(BJ)": 17.5, "r²SCAN-D4": 10.1}, {"member": "ReCl5 + Zn(C2H5)2 → Re(C2H5)Cl4 + Zn(C2H5)Cl (ReCl5 as a triplet) (Re(C2H5)Cl4 as a triplet)", "note": "Its own record has doubts.", "ωB97M-V": -19.2, "PW6B95-D3(BJ)": -24.3, "PBE0-D3(BJ)": -20.5, "r²SCAN-D4": -23.7}, {"member": "Rh(C2H5)2Cl + Zn(C2H5)2 → Rh(C2H5)3 + Zn(C2H5)Cl", "note": "Its own record has doubts.", "ωB97M-V": -64.9, "PW6B95-D3(BJ)": -65.8, "PBE0-D3(BJ)": -63.1, "r²SCAN-D4": -74.4}, {"member": "RhCl(PF3)2 + Zn(C2H5)2 → Rh(C2H5)(PF3)2 + Zn(C2H5)Cl", "note": "Its own record has doubts.", "ωB97M-V": -73.3, "PW6B95-D3(BJ)": -71.0, "PBE0-D3(BJ)": -70.8, "r²SCAN-D4": -73.4}, {"member": "RhCl3 + Zn(C2H5)2 → Rh(C2H5)Cl2 + Zn(C2H5)Cl", "note": "Its own record has doubts.", "ωB97M-V": -34.3, "PW6B95-D3(BJ)": -32.0, "PBE0-D3(BJ)": -37.1, "r²SCAN-D4": -37.3}, {"member": "SiCl(CH3)3 + Zn(C2H5)2 → Si(CH2CH3)(CH3)3 + Zn(C2H5)Cl", "ωB97M-V": 125.0, "PW6B95-D3(BJ)": 118.9, "PBE0-D3(BJ)": 123.3, "r²SCAN-D4": 118.4}, {"member": "SiCl2(CH2CH3)2 + Zn(C2H5)2 → SiCl(CH2CH3)3 + Zn(C2H5)Cl", "ωB97M-V": 110.4, "PW6B95-D3(BJ)": 101.9, "PBE0-D3(BJ)": 106.9, "r²SCAN-D4": 105.3}, {"member": "SiCl3CH2CH3 + Zn(C2H5)2 → SiCl2(CH2CH3)2 + Zn(C2H5)Cl", "ωB97M-V": 89.9, "PW6B95-D3(BJ)": 79.9, "PBE0-D3(BJ)": 84.3, "r²SCAN-D4": 86.1}, {"member": "SiCl4 + Zn(C2H5)2 → SiCl3CH2CH3 + Zn(C2H5)Cl", "ωB97M-V": 89.0, "PW6B95-D3(BJ)": 79.5, "PBE0-D3(BJ)": 82.3, "r²SCAN-D4": 84.3}, {"member": "SiH2Cl2 + Zn(C2H5)2 → SiH2ClCH2CH3 + Zn(C2H5)Cl", "ωB97M-V": 76.8, "PW6B95-D3(BJ)": 67.2, "PBE0-D3(BJ)": 68.7, "r²SCAN-D4": 69.0}, {"member": "SiH2ClCH2CH3 + Zn(C2H5)2 → SiH2(CH2CH3)2 + Zn(C2H5)Cl", "ωB97M-V": 91.1, "PW6B95-D3(BJ)": 82.4, "PBE0-D3(BJ)": 81.8, "r²SCAN-D4": 80.0}, {"member": "SiHCl(CH2CH3)2 + Zn(C2H5)2 → SiH(CH2CH3)3 + Zn(C2H5)Cl", "ωB97M-V": 96.7, "PW6B95-D3(BJ)": 90.0, "PBE0-D3(BJ)": 91.7, "r²SCAN-D4": 90.2}, {"member": "SiHCl2CH2CH3 + Zn(C2H5)2 → SiHCl(CH2CH3)2 + Zn(C2H5)Cl", "ωB97M-V": 85.9, "PW6B95-D3(BJ)": 77.1, "PBE0-D3(BJ)": 79.4, "r²SCAN-D4": 78.8}, {"member": "SiHCl3 + Zn(C2H5)2 → SiHCl2CH2CH3 + Zn(C2H5)Cl", "ωB97M-V": 66.5, "PW6B95-D3(BJ)": 57.6, "PBE0-D3(BJ)": 59.0, "r²SCAN-D4": 61.4}, {"member": "Sn(C2H5)Cl3 + Zn(C2H5)2 → Sn(C2H5)2Cl2 + Zn(C2H5)Cl", "ωB97M-V": 20.0, "PW6B95-D3(BJ)": 11.5, "PBE0-D3(BJ)": 16.6, "r²SCAN-D4": 11.0}, {"member": "SnCl4 + Zn(C2H5)2 → Sn(C2H5)Cl3 + Zn(C2H5)Cl", "ωB97M-V": 6.8, "PW6B95-D3(BJ)": 0.6, "PBE0-D3(BJ)": 4.5, "r²SCAN-D4": 1.1}, {"member": "Ta(C2H5)(CH3)3Cl + Zn(C2H5)2 → Ta(C2H5)2(CH3)3 + Zn(C2H5)Cl", "ωB97M-V": 16.7, "PW6B95-D3(BJ)": 2.7, "PBE0-D3(BJ)": 22.5, "r²SCAN-D4": 24.5}, {"member": "Ti(C2H5)Cl3 + Zn(C2H5)2 → Ti(C2H5)2Cl2 + Zn(C2H5)Cl", "note": "Its own record has doubts.", "ωB97M-V": 1.1, "PW6B95-D3(BJ)": -6.0, "PBE0-D3(BJ)": -3.7, "r²SCAN-D4": -2.7}, {"member": "Ti(CH3)Cl3 + Zn(C2H5)2 → Ti(C2H5)(CH3)Cl2 + Zn(C2H5)Cl", "note": "Its own record has doubts.", "ωB97M-V": 0.3, "PW6B95-D3(BJ)": -7.8, "PBE0-D3(BJ)": -2.7, "r²SCAN-D4": -0.8}, {"member": "VOCl3 + Zn(C2H5)2 → VO(C2H5)Cl2 + Zn(C2H5)Cl", "ωB97M-V": 14.1, "PW6B95-D3(BJ)": 4.1, "PBE0-D3(BJ)": 9.0, "r²SCAN-D4": 3.0}, {"member": "WCl5 + Zn(C2H5)2 → W(C2H5)Cl4 + Zn(C2H5)Cl", "note": "Its own record has doubts.", "ωB97M-V": -23.9, "PW6B95-D3(BJ)": -28.9, "PBE0-D3(BJ)": -23.4, "r²SCAN-D4": -24.5}, {"member": "WCl6 + Zn(C2H5)2 → W(C2H5)Cl5 + Zn(C2H5)Cl", "ωB97M-V": 61.0, "PW6B95-D3(BJ)": 44.8, "PBE0-D3(BJ)": 54.7, "r²SCAN-D4": 52.2}, {"member": "WO2Cl2 + Zn(C2H5)2 → WO2(C2H5)Cl + Zn(C2H5)Cl", "note": "Its own record has doubts.", "ωB97M-V": -2.6, "PW6B95-D3(BJ)": -8.7, "PBE0-D3(BJ)": -3.1, "r²SCAN-D4": -7.2}, {"member": "ZrCl4 + Zn(C2H5)2 → Zr(C2H5)Cl3 + Zn(C2H5)Cl", "note": "Its own record has doubts.", "ωB97M-V": -20.5, "PW6B95-D3(BJ)": -24.5, "PBE0-D3(BJ)": -20.4, "r²SCAN-D4": -17.8}], "agreement": {"margin": 4.0, "all methods": {"on_each_member's_sign": {"agree": 28, "disagree": 0, "too_close_to_tell": 12}, "on_each_pair's_order": {"agree": 679, "disagree": 12, "too_close_to_tell": 89}}, "PW6B95-D3(BJ) against ωB97M-V": {"on_each_member's_sign": {"agree": 32, "disagree": 0, "too_close_to_tell": 8}, "on_each_pair's_order": {"agree": 714, "disagree": 1, "too_close_to_tell": 65}, "mean_difference": -6.23, "mean_absolute_difference_as_percent_of_the_mean_size": 17.4, "mean_absolute_difference_in_changes_between_members_as_percent_of_their_mean_size": 9.4}, "PBE0-D3(BJ) against ωB97M-V": {"on_each_member's_sign": {"agree": 32, "disagree": 0, "too_close_to_tell": 8}, "on_each_pair's_order": {"agree": 710, "disagree": 3, "too_close_to_tell": 67}, "mean_difference": -2.62, "mean_absolute_difference_as_percent_of_the_mean_size": 9.7, "mean_absolute_difference_in_changes_between_members_as_percent_of_their_mean_size": 7.8}, "r²SCAN-D4 against ωB97M-V": {"on_each_member's_sign": {"agree": 29, "disagree": 0, "too_close_to_tell": 11}, "on_each_pair's_order": {"agree": 691, "disagree": 7, "too_close_to_tell": 82}, "mean_difference": -4.76, "mean_absolute_difference_as_percent_of_the_mean_size": 15.7, "mean_absolute_difference_in_changes_between_members_as_percent_of_their_mean_size": 11.4}}}]}